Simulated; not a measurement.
{"material": "P4₁2₁2 TeO₂(110) on I4₁/a CaZnF₄(112)", "family": "junctions of semiconductors and insulators", "design": {"substrate": "CaZnF4", "film": "TeO2", "fit": 1}, "method": "One abrupt interface between two stoichiometric slabs in vacuum, at 0 K, with the film strained to the substrate. Indices are on the axes of each space group's standard setting. Each crystal was relaxed beforehand in r²SCAN+rVV10 in VASP. The learned potential PET-MAD ranked its faces and endings, and with D3 chose the arrangement, and but for magnetic metals and some other magnets set the film's thinning and inner displacements and each slab's far face, which DFT holds as they are. r²SCAN+rVV10 in our DFT code (PAW, 480 eV, dipole correction) relaxed up to 6 Å on each side of the interface, and the same atoms of each slab alone, for up to three pairs of endings. The values are those of the pair with the highest work of separation less the cost of its two cuts, which is the potential's less what the bare slabs gain in DFT. Band edges are those of the unstrained bulk crystals in HSE06, plus any spin–orbit shift from r²SCAN in VASP, lined up by the atoms' potentials in each slab's middle, and followed to the interface along any field there.", "check_against_measurements": {"summary": "The valence offsets were compared with published measurements on 103 pairs, whatever face was measured, and the conduction offsets on 40, many of them derived from measured gaps. They were 0.91 and 0.93 eV off (root mean square). Half of the valence offsets were within 0.38 eV, but 19 missed by over 1 eV, and the worst by 3.9 eV. Sorted afterwards, those with a face that is said to be made neutral by a partly filled plane, or with a warning of a field, did no better than predicting no change, and those with a gap of over 6 eV were about 1.2 eV off. The work and the dipole are unchecked. About a fifth of the library was added after this comparison: most of its magnets, ordered alloys and semimetals, every crystal of over 24 atoms, and those with Pr, Nd or a noble gas.", "properties": {"valence offset": {"bar": "missed, with a mean error in a change of 0.92 eV, against a bar of 0.35 and 1.76 for predicting no change", "least_change_taken_as_resolved": "0.95 eV"}, "conduction offset": {"bar": "missed, with a mean error in a change of 0.70 eV, against a bar of 0.35 and 1.42 for predicting no change", "least_change_taken_as_resolved": "0.95 eV"}}}, "known_limit": "Our DFT code often warns that a k-mesh, which is shifted off Γ, lacks the crystal's symmetry. For 107 bulk crystals with that warning, the HSE06 gaps were within 0.1 eV of VASP's. Its effect on the slabs is untested.", "warnings": ["Nothing tests how far the two crystals would react in time, or whether this interface could be grown. Other faces, endings or oxygen contents can give very different values."], "caution": "Some of these results are doubtful; see the notes after them.", "substrate": {"formula": "CaZnF4", "space_group": "I4_1/a", "lattice_lengths_A": [5.239, 5.239, 10.921], "face": "(112)", "cells_in_the_ending": 1, "outer_planes_before_relaxing": "F, F₂ at 0.4 Å, F at 0.8 Å, Ca₂Zn₂ at 1.2 Å", "on_the_relaxed_bare_face": "each element's outermost atom lies at a depth of 0.0 Å for F, 1.1 Å for Ca and 1.2 Å for Zn", "hse06_gap_eV": 7.82, "r2scan_rvv10_gap_without_spin_orbit_coupling_eV": 6.02, "spin_orbit_coupling_included": true, "bare_ionisation_energy_eV": 10.42, "bare_electron_affinity_eV": 2.6}, "film": {"formula": "TeO2", "space_group": "P4_12_12", "lattice_lengths_A": [4.776, 4.776, 7.6], "face": "(110)", "cells_in_the_ending": 1, "outer_planes_before_relaxing": "O, Te₂ at 0.5 Å, O at 0.8 Å, O₂ at 1.7 Å (the cut goes through a plane of TeO₂, and leaves it partly filled, with O)", "on_the_relaxed_bare_face": "each element's outermost atom lies at a depth of 0.0 Å for O and 0.8 Å for Te", "note": "The lattice lengths are the unstrained crystal's, and the bare levels the strained film's.", "hse06_gap_eV": 4.13, "r2scan_rvv10_gap_without_spin_orbit_coupling_eV": 3.46, "spin_orbit_coupling_included": true, "bare_ionisation_energy_eV": 6.57, "bare_electron_affinity_eV": 2.45}, "fit": "1 cell of TeO₂(110) on 1 of CaZnF₄(112), with [1-10] along [11-1], in 48.9 Å² and 144 atoms; the film is strained by −2.3% and −2.5% in the plane and +0.6% along its normal", "values": {"valence_offset_eV": 3.14, "conduction_offset_eV": -0.56, "work_of_separation_J_per_m2": 0.72, "shortest_distance_across_A": 1.91, "interface_dipole_eV": -0.71, "alignment": "straddling (type I), with the lower conduction edge in TeO₂ and the higher valence edge in TeO₂"}, "standard_errors": {"work_of_separation_J_per_m2": 0.06, "valence_offset_eV": 0.01, "conduction_offset_eV": 0.01, "interface_dipole_eV": 0.19, "shortest_distance_across_A": 0.03}, "definitions": {"valence_offset_eV": "The film's valence edge less the substrate's.", "conduction_offset_eV": "The film's conduction edge less the substrate's.", "work_of_separation_J_per_m2": "The energy to part the interface into two relaxed slabs, with the film still strained.", "shortest_distance_across_A": "The shortest distance between an atom of the substrate and one of the film.", "interface_dipole_eV": "How far joining raises the film's levels against the substrate's, from where a common vacuum level puts them.", "standard_errors": "Rough allowances for tied endings, a field in a slab, charge in r²SCAN's bands or a semimetal's gap on the k-mesh. They aren't statistical, and leave out the method's own error."}, "search": ["the learned potential PET-MAD, with D3's dispersion, relaxed 64 placings of 2 pairs of endings, and has a work of separation of 0.75 J/m² for this one", "CaZnF₄ ends, before relaxing and in one cell of its face, in F, F₂ at 0.4 Å, F at 0.8 Å, Ca₂Zn₂ at 1.2 Å", "TeO₂ ends, before relaxing and in one cell of its face, in O, Te₂ at 0.5 Å, O at 0.8 Å, O₂ at 1.7 Å (the cut goes through a plane of TeO₂, and leaves it partly filled, with O)", "TeO₂ is chiral, and the search may have laid it in either hand"], "other_endings": ["in the same DFT with TeO₂ ending in Te₂, O₂ at 0.4 Å, O₂ at 1.3 Å, O₂ at 2.0 Å (the cut goes through a plane of Te₄, and leaves it partly filled, with Te₂), which ranks 0.03 J/m² behind: valence offset +3.16 eV, conduction offset −0.53 eV, dipole −1.10 eV and work of separation 0.60 J/m², with a bare ionisation energy of 6.16 eV for TeO₂ and O–Zn nearest across (its joined cell's furthest atom, of O, moved 1.95 Å; less sure, for a rearranged joined cell and the start of a reaction or of mixing)", "another pair of endings ties with the first, in this ranking or in the potential's alone, so its values could have come first"], "bonding": "shortest distance across 1.91 Å (O–Zn, the film's atom first); contacts within 1.17 times their covalent radii and 0.7 Å of both atoms' shortest: O–Zn 2.0 per nm² at 1.91 Å", "structure": {"cell_A": [[6.599, 0.0, 0.0], [0.0, 7.41, 0.0], [0.0, 0.0, 53.76]], "symbols": "F F F F Ca Ca Zn Zn F F F F F F F F Ca Ca Zn Zn F F F F F F F F Ca Ca Zn Zn F F F F F F F F Ca Ca Zn Zn F F F F F F F F Ca Ca Zn Zn F F F F F F F F Ca Ca Zn Zn F F F F O Te Te O O O O O O O Te Te Te Te O O O O O O O O Te Te Te Te O O O O O O O O Te Te Te Te O O O O O O O O Te Te Te Te O O O O O O O O Te Te Te Te O O O O O O O Te Te O", "substrate_atoms": 72, "positions_from_the_learned_potential_A": [[4.36, 2.46, 6.66], [0.54, 7.21, 7.43], [4.39, 5.48, 7.11], [0.6, 4.02, 7.41], [6.09, 1.92, 7.83], [3.01, 3.8, 7.77], [6.12, 5.58, 7.84], [2.54, 0.09, 8.32], [1.88, 1.85, 8.13], [4.43, 0.43, 8.67], [2.3, 5.7, 8.82], [4.92, 3.53, 9.08], [6.23, 5.89, 9.78], [2.41, 3.48, 10.27], [6.48, 1.53, 10.09], [2.49, 0.29, 10.53], [1.56, 5.53, 10.98], [4.9, 0.02, 10.91], [1.51, 1.95, 10.97], [4.79, 3.73, 10.98], [3.91, 5.4, 11.34], [0.01, 3.92, 11.72], [4.28, 2.05, 11.78], [0.27, 7.13, 12.13], [1.67, 2.13, 12.88], [4.33, 7.19, 13.24], [1.92, 5.28, 13.25], [4.64, 3.93, 13.7], [3.66, 1.85, 14.03], [0.36, 3.7, 14.03], [3.66, 5.56, 14.03], [0.36, -0.0, 14.03], [5.97, 1.63, 14.36], [2.1, 0.28, 14.82], [6.29, 5.78, 14.82], [2.35, 3.43, 15.19], [3.75, 5.84, 15.94], [6.41, 3.48, 16.31], [4.0, 1.57, 16.31], [0.12, 0.22, 16.77], [5.74, 5.56, 17.1], [2.44, -0.0, 17.1], [5.74, 1.85, 17.1], [2.44, 3.7, 17.1], [1.46, 5.33, 17.43], [4.18, 3.98, 17.89], [1.77, 2.08, 17.89], [4.43, 7.13, 18.26], [5.83, 2.13, 19.01], [1.91, 7.18, 19.4], [6.07, 5.29, 19.38], [2.22, 3.94, 19.89], [1.23, 1.84, 20.17], [4.52, 3.7, 20.16], [1.21, 5.55, 20.14], [4.51, 0.02, 20.14], [3.55, 1.65, 20.51], [6.21, 0.34, 21.0], [3.92, 5.8, 21.02], [6.52, 3.43, 21.3], [1.26, 5.88, 22.04], [4.1, 3.48, 22.57], [1.62, 1.46, 22.45], [4.25, 0.25, 23.08], [3.26, 5.59, 23.2], [6.58, 0.07, 23.23], [3.24, 1.91, 23.39], [6.53, 3.73, 23.18], [5.62, 5.36, 23.81], [1.75, 3.93, 23.83], [6.03, 2.13, 24.15], [1.78, 6.77, 24.52], [5.8, 6.12, 47.1], [4.31, 6.81, 46.36], [0.29, 1.69, 46.26], [4.99, 1.25, 46.08], [1.11, 0.46, 45.13], [0.25, 3.2, 45.16], [3.68, 3.75, 44.29], [4.56, 6.56, 44.46], [2.03, 5.83, 43.63], [6.06, 4.92, 43.19], [3.99, 5.17, 43.15], [0.82, 7.17, 43.06], [0.68, 3.49, 43.08], [4.04, 1.63, 42.94], [6.07, 2.07, 42.71], [2.01, 1.18, 42.6], [4.48, 0.24, 41.68], [3.69, 3.03, 41.69], [0.51, 3.81, 40.96], [1.2, 6.64, 41.07], [5.4, 5.69, 40.02], [2.87, 4.86, 40.04], [0.84, 5.28, 39.79], [4.21, 7.13, 39.65], [4.05, 3.43, 39.65], [0.83, 1.57, 39.51], [2.87, 1.99, 39.28], [5.4, 1.15, 39.26], [1.21, 0.14, 38.3], [0.48, 3.01, 38.32], [3.77, 3.85, 37.6], [4.49, 6.72, 37.58], [2.1, 5.69, 36.62], [6.17, 4.86, 36.64], [4.14, 5.28, 36.4], [0.91, 7.13, 36.25], [0.75, 3.43, 36.26], [4.13, 1.57, 36.11], [6.17, 1.99, 35.88], [2.1, 1.15, 35.86], [4.51, 0.14, 34.91], [3.78, 3.01, 34.92], [0.47, 3.85, 34.2], [1.19, 6.72, 34.19], [5.4, 5.69, 33.23], [2.87, 4.86, 33.24], [0.84, 5.28, 33.0], [4.21, 7.13, 32.85], [4.05, 3.43, 32.86], [0.83, 1.57, 32.71], [2.87, 1.99, 32.48], [5.4, 1.15, 32.47], [1.18, 0.14, 31.52], [0.43, 2.97, 31.5], [3.88, 3.91, 30.83], [4.64, 6.71, 30.82], [2.23, 5.75, 29.93], [6.29, 4.85, 29.68], [4.23, 5.33, 29.56], [1.02, 7.12, 29.39], [0.92, 3.39, 29.44], [4.32, 1.41, 29.33], [6.3, 2.03, 28.93], [2.27, 1.13, 29.19], [4.66, 7.38, 28.23], [3.81, 2.82, 27.97], [0.93, 3.8, 27.41], [1.48, 6.64, 27.4], [3.24, 4.86, 26.03], [1.29, 5.22, 26.2], [4.33, 3.21, 26.18], [3.26, 2.0, 25.33]], "relaxed_positions_A": [[4.36, 2.46, 6.66], [0.54, 7.21, 7.43], [4.39, 5.48, 7.11], [0.6, 4.02, 7.41], [6.09, 1.92, 7.83], [3.01, 3.8, 7.77], [6.12, 5.58, 7.84], [2.54, 0.09, 8.32], [1.88, 1.85, 8.13], [4.43, 0.43, 8.67], [2.3, 5.7, 8.82], [4.92, 3.53, 9.08], [6.23, 5.89, 9.78], [2.41, 3.48, 10.27], [6.48, 1.53, 10.09], [2.49, 0.29, 10.53], [1.56, 5.53, 10.98], [4.9, 0.02, 10.91], [1.51, 1.95, 10.97], [4.79, 3.73, 10.98], [3.91, 5.4, 11.34], [0.01, 3.92, 11.72], [4.28, 2.05, 11.78], [0.27, 7.13, 12.13], [1.67, 2.13, 12.88], [4.33, 7.19, 13.24], [1.92, 5.28, 13.25], [4.64, 3.93, 13.7], [3.66, 1.85, 14.03], [0.36, 3.7, 14.03], [3.66, 5.56, 14.03], [0.36, 0.0, 14.03], [5.97, 1.63, 14.36], [2.1, 0.28, 14.82], [6.29, 5.78, 14.82], [2.35, 3.43, 15.19], [3.75, 5.84, 15.94], [6.41, 3.48, 16.31], [4.0, 1.57, 16.31], [0.12, 0.22, 16.77], [5.74, 5.56, 17.1], [2.44, 0.0, 17.1], [5.74, 1.85, 17.1], [2.44, 3.7, 17.1], [1.46, 5.33, 17.43], [4.18, 3.98, 17.89], [1.77, 2.08, 17.89], [4.43, 7.13, 18.26], [5.83, 2.13, 19.01], [1.88, 7.18, 19.38], [6.06, 5.29, 19.37], [2.2, 3.93, 19.84], [1.22, 1.84, 20.17], [4.51, 3.7, 20.17], [1.2, 5.54, 20.14], [4.49, 0.01, 20.16], [3.53, 1.65, 20.44], [6.2, 0.33, 20.98], [3.88, 5.79, 20.99], [6.52, 3.43, 21.28], [1.24, 5.87, 22.03], [4.06, 3.47, 22.52], [1.62, 1.46, 22.42], [4.23, 0.27, 22.99], [3.25, 5.6, 23.21], [6.57, 0.07, 23.23], [3.21, 1.92, 23.41], [6.53, 3.74, 23.17], [5.59, 5.37, 23.74], [1.75, 3.91, 23.79], [6.0, 2.14, 24.08], [1.79, 6.82, 24.46], [5.83, 6.13, 47.11], [4.34, 6.81, 46.37], [0.32, 1.7, 46.26], [5.02, 1.25, 46.08], [1.14, 0.47, 45.14], [0.28, 3.2, 45.17], [3.72, 3.76, 44.29], [4.59, 6.56, 44.47], [2.06, 5.84, 43.64], [6.09, 4.92, 43.2], [4.02, 5.17, 43.16], [0.85, 7.17, 43.07], [0.71, 3.49, 43.09], [4.07, 1.63, 42.94], [6.1, 2.08, 42.71], [2.04, 1.19, 42.61], [4.51, 0.24, 41.68], [3.72, 3.03, 41.69], [0.54, 3.81, 40.97], [1.24, 6.65, 41.07], [5.43, 5.7, 40.03], [2.9, 4.86, 40.04], [0.87, 5.28, 39.8], [4.25, 7.13, 39.65], [4.09, 3.43, 39.66], [0.87, 1.58, 39.51], [2.9, 2.0, 39.28], [5.43, 1.16, 39.27], [1.24, 0.15, 38.31], [0.51, 3.02, 38.32], [3.8, 3.85, 37.61], [4.52, 6.73, 37.59], [2.13, 5.7, 36.63], [6.2, 4.86, 36.65], [4.17, 5.28, 36.4], [0.95, 7.13, 36.26], [0.79, 3.43, 36.26], [4.16, 1.58, 36.12], [6.2, 2.0, 35.89], [2.13, 1.16, 35.87], [4.54, 0.15, 34.91], [3.81, 3.02, 34.93], [0.5, 3.85, 34.21], [1.22, 6.73, 34.19], [5.43, 5.7, 33.23], [2.9, 4.86, 33.25], [0.87, 5.28, 33.01], [4.25, 7.13, 32.86], [4.09, 3.43, 32.87], [0.87, 1.58, 32.72], [2.9, 2.0, 32.49], [5.43, 1.16, 32.47], [1.2, 0.15, 31.52], [0.48, 2.97, 31.49], [3.9, 3.92, 30.82], [4.66, 6.7, 30.81], [2.26, 5.76, 29.94], [6.31, 4.85, 29.7], [4.25, 5.32, 29.57], [1.05, 7.12, 29.44], [0.91, 3.39, 29.46], [4.32, 1.39, 29.31], [6.3, 2.04, 28.94], [2.27, 1.12, 29.18], [4.67, 7.42, 28.18], [3.79, 2.82, 27.97], [0.86, 3.82, 27.39], [1.51, 6.62, 27.42], [3.24, 4.82, 25.99], [1.3, 5.22, 26.23], [4.33, 3.2, 26.19], [3.27, 2.01, 25.32]], "largest_force_eV_per_A": 0.174}, "notes_on_the_results": {"warnings": ["TeO₂'s bare levels, and so the dipole, are those of its partly filled plane, and may be far from a real surface's. So may the line-up, where the crystals hardly bond."]}, "run_times": ["structure search with the learned potential PET-MAD and D3 (144 atoms): 999 s on 16 vCPUs (AMD EPYC).", "r²SCAN+rVV10 potentials and edges of a bulk crystal in our DFT code, 2 runs (12 atoms): 5 to 9 s each on 16 vCPUs (AMD EPYC).", "HSE06 band edges of a bulk crystal in our DFT code, 2 runs (12 atoms): 10 to 11 s each on 16 vCPUs (AMD EPYC).", "r²SCAN+rVV10 relaxation of a slab in our DFT code, 5 runs (72 to 144 atoms): 90 to 727 s each on 16 vCPUs (Intel Xeon).", "r²SCAN+rVV10 single point of a slab in our DFT code, 5 runs (72 to 144 atoms): 47 to 213 s each on 16 vCPUs (Intel Xeon)."]}